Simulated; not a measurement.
{"formula": "CmMnAsO", "space_group": "P4/nmm", "property": "magnetic ground state among collinear orders", "method": {"name": "r²SCAN", "program": "dft", "known_error": "On compounds of Ce, Yb and the actinides in our tests, it told rightly whether a magnet has a net moment or is an antiferromagnet in 29 of 41, and gave moments to 30 of 43 that have no magnetic order."}, "notes": ["The moments are spins alone, and a site's is that within a sphere whose radius is about 0.4 of its atom's shortest bond.", "The values with spin–orbit coupling rest on a further run, with no atom moved and the spins started along c. All the others leave it out.", "Nearly all the compounds of Cm from which the hull is built are copies of like elements' compounds, so a missing competing phase is likelier than usual."], "caution": "Some of these results are doubtful; see the notes after them.", "values": {"magnetic_order": "antiferromagnetic", "kind_of_order_is_decided_in_this_method": false, "net_moment_μB_per_formula_unit": 0.0, "site_moments_μB": {"Cm": [6.35, -6.35], "Mn": [3.83, -3.83]}, "with_spin_orbit": {"sizes_of_spin_moments_μB": {"Cm": 6.17, "Mn": 3.82}}, "without_it_on_the_same_k_points": {"sizes_of_spin_moments_μB": {"Cm": 6.35, "Mn": 3.83}}, "list_of_orders_from_another_structure_or_filling": [{"order": "the ground state's order (spins opposed in all of the Mn–Mn pairs at 2.87 Å, all of the Cm–Cm pairs at 3.69 Å and all at 7.26 Å)", "energy_meV_per_magnetic_atom": -271}, {"order": "spins opposed in all of the Mn–Mn pairs at 2.87 Å, none of the Cm–Cm pairs at 3.69 Å and none at 7.26 Å", "energy_meV_per_magnetic_atom": -258}, {"order": "spins opposed in all of the Mn–Mn pairs at 2.87 Å, none of the Cm–Cm pairs at 3.69 Å and all at 7.26 Å", "energy_meV_per_magnetic_atom": -258}, {"order": "Cm opposed to Mn", "energy_meV_per_magnetic_atom": -43}, {"order": "parallel spins", "energy_meV_per_magnetic_atom": 0}]}, "structure": {"origin_choice": 2, "cell": {"a": 4.019, "c": 8.885}, "sites": [["Cm", "2c", 0.25, 0.25, 0.3688], ["Mn", "2a", 0.75, 0.25, 0], ["As", "2c", 0.25, 0.25, 0.8273], ["O", "2b", 0.75, 0.25, 0.5]], "relaxed_in": "r²SCAN", "starting_structure": "a guess, made by putting other elements into another crystal's structure, with its cell estimated from like compounds, by learned potentials and a fit to DFT's volumes"}, "ground_state": {"method": "r²SCAN", "program": "dft", "energy_above_hull_meV_per_atom": 0}, "notes_on_the_results": {"notes": ["By their coarse meshes of k-points, the list's energies can be several meV off.", "The runs in the list of orders had another structure, spin state or filling of the orbitals than the ground state, so their energies don't measure the coupling of its spins.", "Spins are opposed in all of the Mn–Mn pairs at 2.84 Å and in all of the Cm–Cm pairs at 3.68 Å. The spins form alternating (100) layers, 2.0 Å apart.", "This is the lowest state found from 13 collinear starts. The list's distances and energies, per Cm or Mn atom, are from rougher runs with fewer k-points, on the structure relaxed from parallel spins. With the two compared states relaxed and with the full k-points, this state lies 285 meV per Cm or Mn atom below parallel spins. The list leaves out further states, from −214 up. In the list, the states at −43 and 0 are metals.", "Without a U, the gap in r²SCAN of a compound with moments on an open d shell can be several times too narrow.", "Its orders lie further apart than couplings of spins could put them, mostly by their fillings of the 5f orbitals, so the order is in doubt."]}}